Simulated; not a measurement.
{"material": "F-43m BP(110) on F-43m ScNiBi(110)", "family": "junctions of semiconductors and insulators", "design": {"substrate": "ScNiBi", "film": "BP", "fit": 1}, "method": "One abrupt interface between two stoichiometric slabs in vacuum, at 0 K, with the film strained to the substrate. Indices are on the axes of each space group's standard setting. Each crystal was relaxed beforehand in r²SCAN+rVV10 in VASP. The learned potential PET-MAD ranked its faces and endings, and with D3 chose the arrangement, and but for magnetic metals and some other magnets set the film's thinning and inner displacements and each slab's far face, which DFT holds as they are. r²SCAN+rVV10 in our DFT code (PAW, 480 eV, dipole correction) relaxed up to 6 Å on each side of the interface, and the same atoms of each slab alone, for up to three pairs of endings. The values are those of the pair with the highest work of separation less the cost of its two cuts, which is the potential's less what the bare slabs gain in DFT. Band edges are those of the unstrained bulk crystals in HSE06, plus any spin–orbit shift from r²SCAN in VASP, lined up by the atoms' potentials in each slab's middle, and followed to the interface along any field there.", "check_against_measurements": {"summary": "The valence offsets were compared with published measurements on 103 pairs, whatever face was measured, and the conduction offsets on 40, many of them derived from measured gaps. They were 0.91 and 0.93 eV off (root mean square). Half of the valence offsets were within 0.38 eV, but 19 missed by over 1 eV, and the worst by 3.9 eV. Sorted afterwards, those with a face that is said to be made neutral by a partly filled plane, or with a warning of a field, did no better than predicting no change, and those with a gap of over 6 eV were about 1.2 eV off. The work and the dipole are unchecked. About a fifth of the library was added after this comparison: most of its magnets, ordered alloys and semimetals, every crystal of over 24 atoms, and those with Pr, Nd or a noble gas.", "properties": {"valence offset": {"bar": "missed, with a mean error in a change of 0.92 eV, against a bar of 0.35 and 1.76 for predicting no change", "least_change_taken_as_resolved": "0.95 eV"}, "conduction offset": {"bar": "missed, with a mean error in a change of 0.70 eV, against a bar of 0.35 and 1.42 for predicting no change", "least_change_taken_as_resolved": "0.95 eV"}}}, "known_limit": "Our DFT code often warns that a k-mesh, which is shifted off Γ, lacks the crystal's symmetry. For 107 bulk crystals with that warning, the HSE06 gaps were within 0.1 eV of VASP's. Its effect on the slabs is untested.", "warnings": ["Spin–orbit coupling may close or invert ScNiBi's gap, which these edges don't allow for, so they may be out by a few tenths of an eV.", "Nothing tests how far the two crystals would react in time, or whether this interface could be grown. Other faces, endings or oxygen contents can give very different values."], "substrate": {"formula": "ScNiBi", "space_group": "F-43m", "lattice_lengths_A": [6.195, 6.195, 6.195], "face": "(110)", "cells_in_the_ending": 1, "outer_planes_before_relaxing": "ScNiBi, ScNiBi at 2.2 Å", "on_the_relaxed_bare_face": "each element's outermost atom lies at a depth of 0.0 Å for Bi, 0.3 Å for Sc and 0.4 Å for Ni", "hse06_gap_eV": 0.2, "r2scan_rvv10_gap_without_spin_orbit_coupling_eV": 0.26, "spin_orbit_coupling_included": true, "bare_ionisation_energy_eV": 3.84, "bare_electron_affinity_eV": 3.64}, "film": {"formula": "BP", "space_group": "F-43m", "lattice_lengths_A": [4.527, 4.527, 4.527], "face": "(110)", "cells_in_the_ending": 1, "outer_planes_before_relaxing": "BP, BP at 1.6 Å", "on_the_relaxed_bare_face": "each element's outermost atom lies at a depth of 0.0 Å for P and 0.5 Å for B", "note": "The lattice lengths are the unstrained crystal's, and the bare levels the strained film's.", "hse06_gap_eV": 1.95, "r2scan_rvv10_gap_without_spin_orbit_coupling_eV": 1.38, "spin_orbit_coupling_included": false, "bare_ionisation_energy_eV": 5.82, "bare_electron_affinity_eV": 3.87}, "fit": "2 cells of BP(110) on 1 of ScNiBi(110), with [001] along [1-10], in 27.1 Å² and 89 atoms; the film is strained by −3.2% and −3.2% in the plane and +1.2% along its normal", "values": {"valence_offset_eV": -0.5, "conduction_offset_eV": 1.25, "work_of_separation_J_per_m2": 2.06, "shortest_distance_across_A": 2.16, "interface_dipole_eV": 1.48, "alignment": "straddling (type I), with the lower conduction edge in ScNiBi and the higher valence edge in ScNiBi"}, "standard_errors": {}, "definitions": {"valence_offset_eV": "The film's valence edge less the substrate's.", "conduction_offset_eV": "The film's conduction edge less the substrate's.", "work_of_separation_J_per_m2": "The energy to part the interface into two relaxed slabs, with the film still strained.", "shortest_distance_across_A": "The shortest distance between an atom of the substrate and one of the film.", "interface_dipole_eV": "How far joining raises the film's levels against the substrate's, from where a common vacuum level puts them."}, "search": ["the learned potential PET-MAD, with D3's dispersion, relaxed 32 placings, and has a work of separation of 2.11 J/m² for this one", "ScNiBi ends, before relaxing and in one cell of its face, in ScNiBi, ScNiBi at 2.2 Å", "BP ends, before relaxing and in one cell of its face, in BP, BP at 1.6 Å"], "other_endings": [], "bonding": "shortest distance across 2.16 Å (P–Ni, the film's atom first); contacts within 1.17 times their covalent radii and 0.7 Å of both atoms' shortest: P–Ni 3.7 per nm² at 2.16 Å, B–Ni 3.7 per nm² at 2.26 Å, B–Sc 3.7 per nm² at 2.46 Å, B–Bi 3.7 per nm² at 2.54 Å, P–Sc 3.7 per nm² at 2.67 Å", "structure": {"cell_A": [[4.381, 0.0, 0.0], [0.0, 6.195, 0.0], [0.0, 0.0, 60.48]], "symbols": "Sc Ni Bi Sc Ni Bi Sc Ni Bi Sc Ni Bi Sc Ni Bi Sc Ni Bi Sc Ni Bi Sc Ni Bi Sc Ni Bi Sc Ni Bi Sc Ni Bi B P B P B P B P B P B P B P B P B P B P B P B P B P B P B P B P B P B P B P B P B P B P B P B P B P B P B P B P", "substrate_atoms": 33, "positions_from_the_learned_potential_A": [[4.38, 0.11, 7.92], [2.19, 1.65, 7.99], [0.0, 3.16, 7.61], [2.19, 3.09, 9.94], [0.0, 4.64, 9.98], [2.19, 6.18, 10.02], [0.0, 0.0, 12.18], [2.19, 1.55, 12.19], [0.0, 3.1, 12.17], [2.19, 3.1, 14.35], [0.0, 4.65, 14.35], [2.19, 0.0, 14.35], [4.38, 0.0, 16.54], [2.19, 1.55, 16.54], [0.0, 3.1, 16.54], [2.19, 3.1, 18.73], [4.38, 4.65, 18.73], [2.19, 0.0, 18.73], [0.0, 0.0, 20.92], [2.19, 1.55, 20.92], [4.38, 3.1, 20.92], [2.19, 3.1, 23.11], [0.0, 4.65, 23.11], [2.19, 0.0, 23.11], [0.01, 0.0, 25.3], [2.19, 1.54, 25.3], [4.37, 3.1, 25.28], [2.17, 3.1, 27.42], [0.01, 4.66, 27.44], [2.21, 0.0, 27.52], [0.09, 6.03, 29.79], [2.2, 1.5, 29.73], [4.35, 3.03, 29.57], [0.71, 5.37, 52.36], [4.15, 3.82, 52.87], [3.17, 3.82, 51.08], [2.06, 5.37, 51.05], [0.98, 5.37, 49.42], [4.24, 3.82, 49.44], [3.17, 3.82, 47.82], [2.05, 5.37, 47.82], [0.98, 5.37, 46.2], [4.25, 3.82, 46.2], [3.17, 3.82, 44.58], [2.05, 5.37, 44.58], [0.98, 5.37, 42.96], [4.25, 3.82, 42.96], [3.17, 3.82, 41.34], [2.05, 5.37, 41.34], [0.98, 5.37, 39.72], [4.25, 3.82, 39.72], [3.17, 3.82, 38.1], [2.05, 5.37, 38.1], [0.98, 5.37, 36.48], [4.25, 3.82, 36.48], [3.17, 3.82, 34.87], [2.06, 5.37, 34.87], [1.0, 5.36, 33.26], [4.25, 3.84, 33.26], [3.15, 3.83, 31.69], [2.0, 5.36, 31.55], [0.71, 2.27, 52.36], [4.15, 0.72, 52.87], [3.17, 0.72, 51.08], [2.06, 2.27, 51.05], [0.98, 2.27, 49.42], [4.24, 0.72, 49.44], [3.17, 0.72, 47.82], [2.05, 2.27, 47.82], [0.98, 2.27, 46.2], [4.25, 0.72, 46.2], [3.17, 0.72, 44.58], [2.05, 2.27, 44.58], [0.98, 2.27, 42.96], [4.25, 0.72, 42.96], [3.17, 0.72, 41.34], [2.05, 2.27, 41.34], [0.98, 2.27, 39.72], [4.25, 0.72, 39.72], [3.17, 0.72, 38.1], [2.05, 2.27, 38.1], [0.98, 2.27, 36.49], [4.24, 0.72, 36.48], [3.18, 0.72, 34.85], [2.05, 2.26, 34.87], [0.93, 2.27, 33.27], [4.26, 0.7, 33.21], [3.12, 0.7, 31.66], [2.11, 2.26, 31.77]], "relaxed_positions_A": [[4.38, 0.11, 7.92], [2.19, 1.65, 7.99], [0.0, 3.16, 7.61], [2.19, 3.09, 9.94], [0.0, 4.64, 9.98], [2.19, 6.18, 10.02], [0.0, 0.0, 12.18], [2.19, 1.55, 12.19], [0.0, 3.1, 12.17], [2.19, 3.1, 14.35], [0.0, 4.65, 14.35], [2.19, 0.0, 14.35], [4.38, 0.0, 16.54], [2.19, 1.55, 16.54], [0.0, 3.1, 16.54], [2.19, 3.1, 18.73], [4.38, 4.65, 18.73], [2.19, 0.0, 18.73], [0.0, 0.0, 20.92], [2.19, 1.55, 20.92], [4.38, 3.1, 20.92], [2.19, 3.1, 23.11], [0.0, 4.65, 23.11], [2.19, 0.0, 23.11], [0.02, 0.01, 25.31], [2.2, 1.55, 25.3], [4.39, 3.1, 25.29], [2.2, 3.11, 27.44], [0.04, 4.66, 27.47], [2.23, 0.01, 27.52], [0.15, 6.1, 29.79], [2.2, 1.54, 29.72], [4.36, 3.07, 29.6], [0.67, 5.34, 52.37], [4.1, 3.79, 52.88], [3.13, 3.79, 51.1], [2.02, 5.34, 51.06], [0.94, 5.34, 49.43], [4.2, 3.79, 49.46], [3.13, 3.79, 47.83], [2.01, 5.34, 47.83], [0.94, 5.34, 46.21], [4.2, 3.79, 46.21], [3.13, 3.79, 44.59], [2.01, 5.34, 44.59], [0.94, 5.34, 42.97], [4.2, 3.79, 42.97], [3.13, 3.79, 41.35], [2.01, 5.34, 41.35], [0.94, 5.34, 39.73], [4.2, 3.79, 39.73], [3.13, 3.79, 38.11], [2.01, 5.34, 38.11], [0.93, 5.34, 36.5], [4.2, 3.79, 36.5], [3.11, 3.79, 34.89], [2.01, 5.35, 34.89], [0.95, 5.33, 33.28], [4.2, 3.81, 33.28], [3.13, 3.81, 31.69], [1.96, 5.33, 31.6], [0.67, 2.24, 52.37], [4.1, 0.7, 52.88], [3.13, 0.69, 51.1], [2.02, 2.24, 51.06], [0.94, 2.24, 49.43], [4.2, 0.69, 49.46], [3.13, 0.69, 47.83], [2.01, 2.24, 47.83], [0.94, 2.24, 46.21], [4.2, 0.69, 46.21], [3.13, 0.69, 44.59], [2.01, 2.24, 44.59], [0.94, 2.24, 42.97], [4.2, 0.69, 42.97], [3.13, 0.69, 41.35], [2.01, 2.24, 41.35], [0.94, 2.24, 39.73], [4.2, 0.69, 39.73], [3.13, 0.69, 38.11], [2.01, 2.24, 38.11], [0.93, 2.24, 36.5], [4.2, 0.7, 36.48], [3.13, 0.69, 34.85], [2.01, 2.24, 34.88], [0.9, 2.25, 33.27], [4.21, 0.69, 33.19], [3.07, 0.67, 31.61], [2.07, 2.25, 31.76]], "largest_force_eV_per_A": 0.049}, "run_times": ["structure search with the learned potential PET-MAD and D3 (89 atoms): 238 s on 16 vCPUs (AMD EPYC).", "r²SCAN+rVV10 potentials and edges of a bulk crystal in our DFT code, 2 runs (2 to 3 atoms): 6 to 10 s each on 16 vCPUs (AMD EPYC, Intel Xeon).", "HSE06 band edges of a bulk crystal in our DFT code, 2 runs (2 to 3 atoms): 7 s each on 16 vCPUs (AMD EPYC, Intel Xeon).", "r²SCAN+rVV10 relaxation of a slab in our DFT code, 3 runs (33 to 89 atoms): 68 to 300 s each on 16 vCPUs (Intel Xeon).", "r²SCAN+rVV10 single point of a slab in our DFT code, 3 runs (33 to 89 atoms): 25 to 307 s each on 16 vCPUs (Intel Xeon)."]}